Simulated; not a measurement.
{"formula": "YCu6O8Br", "space_group": "Fm-3m", "property": "a calculation that gave no result", "of": {"calculation": "the phonons' Boltzmann equation", "settings": {"functional": "r2SCAN", "temperature": 300, "grain": 100}}, "method": {"name": "the phonons' Boltzmann equation, for the crystal as relaxed in r²SCAN", "program": "dft"}, "notes": ["The remaining notes are on the crystal's structure and ground state.", "Without a U, r²SCAN can turn an insulating oxide or halide with moments into a metal.", "r²SCAN can give a metal moments that are too large, or that the real one lacks, and can choose the wrong order."], "caution": "The crystal's structure or ground state is in some doubt; see the notes after the results.", "structure": {"cell": {"a": 9.197}, "sites": [["Y", "4a", 0, 0, 0], ["Cu", "24d", 0, 0.25, 0.25], ["Br", "4b", 0.5, 0.5, 0.5], ["O", "32f", 0.1446, 0.1446, 0.1446]], "relaxed_in": "r²SCAN", "starting_structure": "a guess, made by putting other elements into another crystal's structure, and relaxing or resizing it with learned potentials"}, "ground_state": {"method": "r²SCAN", "program": "dft", "energy_above_hull_meV_per_atom": 0, "magnetic_order": "ferrimagnetic"}, "notes_on_the_results": {"notes": ["The conductivity isn't settled, since in 1 of the first 2 pairs of displaced supercells the electrons settled with other magnetic moments than the crystal's at rest. The supercells have other k-points and another smearing than the ground state, which can change a metal's moments too.", "The remaining notes are on the crystal's structure and ground state.", "In its magnetic order, a distortion strains the crystal by up to 0.3% and shifts atoms by up to 0.03 Å, which is averaged out in the structure that is given."]}, "run_times": {"this_calculation": ["Drawing of randomly displaced supercells: 1 s on 4 vCPUs (AMD EPYC).", "r²SCAN single point, 4 runs (spin-polarised): from 50 s (48 atoms, 36 k-points) to 2.0 min (80 atoms, 16 k-points) on 16 vCPUs (Intel Xeon), summing to 5.7 min.", "Together these used 92 vCPU-minutes."]}}